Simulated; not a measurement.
{"formula": "Ti3NiGa2C", "space_group": "Fd-3m", "property": "plasma frequency and Fermi velocity", "method": {"name": "r²SCAN", "program": "The DFT code and BoltzTraP2 26.3.1", "known_error": "In our tests on 28 metals, its plasma frequencies missed the measured ones by 13% in the median and were mostly too high, most of all in the magnets Fe and FeSn, at 1.7 and 2.6 times the measured."}, "notes": ["BoltzTraP2 interpolated the bands from 145 irreducible k-points. The sums over the Fermi surface are at 300 K, without spin–orbit coupling. The plasma frequency is Drude's, unscreened. All electrons are taken to have one mean free path λ, which isn't calculated. Correlations that make electrons heavier are left out."], "values": {"plasma_frequency_eV": 1.78, "rms_fermi_velocity_1e5_m_per_s": 1.4, "resistivity_times_mean_free_path_1e-16_ohm_m2": 23.5}, "structure": {"origin_choice": 2, "cell": {"a": 11.349}, "sites": [["Ti", "48f", 0.434, 0.125, 0.125], ["Ni", "16c", 0, 0, 0], ["Ga", "32e", 0.2092, 0.2092, 0.2092], ["C", "16d", 0.5, 0.5, 0.5]], "relaxed_in": "r²SCAN", "starting_structure": "a guess, made by putting other elements into another crystal's structure, and relaxing or resizing it with learned potentials"}, "ground_state": {"method": "r²SCAN", "program": "dft", "energy_above_hull_meV_per_atom": 0, "magnetic_order": "none"}, "notes_on_the_results": {"notes": ["On their own k-mesh, these sums have 0.80 states per eV and atom at the Fermi level."]}, "run_times": {"this_property": ["r²SCAN single point with band energies, 7 runs (28 atoms, 5×5×5 k-mesh): from 10 s (bands at 16 k-points) to 1.7 min (bands at 320 k-points) on 16 vCPUs (Intel Xeon), summing to 6.0 min.", "BoltzTraP2, band interpolation and Boltzmann transport, 4 runs (28 atoms, 11 bands): from 4 s (16 irreducible k-points) to 5 s (145 irreducible k-points) on 4 vCPUs (AMD EPYC), summing to 17 s.", "Together these used 97 vCPU-minutes."]}}